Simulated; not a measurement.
{"material": "I-42d MgGeP₂(101) on F-43m AlAs(110)", "family": "junctions of semiconductors and insulators", "design": {"substrate": "AlAs", "film": "MgGeP2", "fit": 1}, "method": "One abrupt interface between two stoichiometric slabs in vacuum, at 0 K, with the film strained to the substrate. Indices are on the axes of each space group's standard setting. Each crystal was relaxed beforehand in r²SCAN+rVV10 in VASP. The learned potential PET-MAD ranked its faces and endings, and with D3 chose the arrangement, and but for magnetic metals and some other magnets set the film's thinning and inner displacements and each slab's far face, which DFT holds as they are. r²SCAN+rVV10 in our DFT code (PAW, 480 eV, dipole correction) relaxed up to 6 Å on each side of the interface, and the same atoms of each slab alone, for up to three pairs of endings. The values are those of the pair with the highest work of separation less the cost of its two cuts, which is the potential's less what the bare slabs gain in DFT. Band edges are those of the unstrained bulk crystals in HSE06, plus any spin–orbit shift from r²SCAN in VASP, lined up by the atoms' potentials in each slab's middle, and followed to the interface along any field there.", "check_against_measurements": {"summary": "The valence offsets were compared with published measurements on 103 pairs, whatever face was measured, and the conduction offsets on 40, many of them derived from measured gaps. They were 0.91 and 0.93 eV off (root mean square). Half of the valence offsets were within 0.38 eV, but 19 missed by over 1 eV, and the worst by 3.9 eV. Sorted afterwards, those with a face that is said to be made neutral by a partly filled plane, or with a warning of a field, did no better than predicting no change, and those with a gap of over 6 eV were about 1.2 eV off. The work and the dipole are unchecked. About a fifth of the library was added after this comparison: most of its magnets, ordered alloys and semimetals, every crystal of over 24 atoms, and those with Pr, Nd or a noble gas.", "properties": {"valence offset": {"bar": "missed, with a mean error in a change of 0.92 eV, against a bar of 0.35 and 1.76 for predicting no change", "least_change_taken_as_resolved": "0.95 eV"}, "conduction offset": {"bar": "missed, with a mean error in a change of 0.70 eV, against a bar of 0.35 and 1.42 for predicting no change", "least_change_taken_as_resolved": "0.95 eV"}}}, "known_limit": "Our DFT code often warns that a k-mesh, which is shifted off Γ, lacks the crystal's symmetry. For 107 bulk crystals with that warning, the HSE06 gaps were within 0.1 eV of VASP's. Its effect on the slabs is untested.", "warnings": ["Nothing tests how far the two crystals would react in time, or whether this interface could be grown. Other faces, endings or oxygen contents can give very different values."], "caution": "Some of these results are doubtful; see the notes after them.", "substrate": {"formula": "AlAs", "space_group": "F-43m", "lattice_lengths_A": [5.667, 5.667, 5.667], "face": "(110)", "cells_in_the_ending": 1, "outer_planes_before_relaxing": "AlAs, AlAs at 2.0 Å", "on_the_relaxed_bare_face": "each element's outermost atom lies at a depth of 0.0 Å for As and 0.7 Å for Al", "hse06_gap_eV": 1.98, "r2scan_rvv10_gap_without_spin_orbit_coupling_eV": 1.76, "spin_orbit_coupling_included": true, "bare_ionisation_energy_eV": 5.74, "bare_electron_affinity_eV": 3.76}, "film": {"formula": "MgGeP2", "space_group": "I-42d", "lattice_lengths_A": [5.746, 5.746, 10.588], "face": "(101)", "cells_in_the_ending": 2, "outer_planes_before_relaxing": "P, Mg₂ at 0.6 Å, P₂ at 1.4 Å, Ge₂ at 1.9 Å", "on_the_relaxed_bare_face": "each element's outermost atom lies at a depth of 0.0 Å for P, 0.7 Å for Mg and 1.4 Å for Ge", "note": "The lattice lengths are the unstrained crystal's, and the bare levels the strained film's.", "hse06_gap_eV": 2.09, "r2scan_rvv10_gap_without_spin_orbit_coupling_eV": 1.67, "spin_orbit_coupling_included": true, "bare_ionisation_energy_eV": 5.15, "bare_electron_affinity_eV": 3.06}, "fit": "4 cells of MgGeP₂(101) on 6 of AlAs(110), with [010] along [001], in 136.3 Å² and 236 atoms; the film is strained by −0.2% and −1.4% in the plane and +0.8% along its normal", "values": {"valence_offset_eV": 0.03, "conduction_offset_eV": 0.13, "work_of_separation_J_per_m2": 0.9, "shortest_distance_across_A": 2.36, "interface_dipole_eV": -0.57, "alignment": "between types I and II, as the two valence edges are nearly level"}, "standard_errors": {}, "definitions": {"valence_offset_eV": "The film's valence edge less the substrate's.", "conduction_offset_eV": "The film's conduction edge less the substrate's.", "work_of_separation_J_per_m2": "The energy to part the interface into two relaxed slabs, with the film still strained.", "shortest_distance_across_A": "The shortest distance between an atom of the substrate and one of the film.", "interface_dipole_eV": "How far joining raises the film's levels against the substrate's, from where a common vacuum level puts them."}, "search": ["the learned potential PET-MAD, with D3's dispersion, relaxed 32 placings, and has a work of separation of 0.90 J/m² for this one", "AlAs ends, before relaxing and in one cell of its face, in AlAs, AlAs at 2.0 Å", "MgGeP₂(101) is made neutral by a partly filled outer plane, and ends, before relaxing and in 2 cells of its face, in P, Mg₂ at 0.6 Å, P₂ at 1.4 Å, Ge₂ at 1.9 Å"], "other_endings": [], "bonding": "shortest distance across 2.36 Å (P–Al, the film's atom first); contacts within 1.17 times their covalent radii and 0.7 Å of both atoms' shortest: P–Al 2.9 per nm² at 2.36–2.53 Å, P–As 0.7 per nm² at 2.37 Å, Mg–As 3.7 per nm² at 2.61–2.75 Å, Ge–Al 0.7 per nm² at 2.74 Å", "structure": {"cell_A": [[0.0, 11.334, 0.0], [-12.022, -5.667, 0.0], [0.0, 0.0, 51.2]], "symbols": "Al As Al As Al As Al As Al As Al As Al As Al As Al As Al As Al As Al As Al As Al As Al As Al As Al As Al As Al As Al As Al As Al As Al As Al As Al As Al As Al As Al As Al As Al As Al As Al As Al As Al As Al As Al As Al As Al As Al As Al As Al As Al As Al As Al As Al As Al As Al As Al As Al As Al As Al As Al As Al As Al As P Mg Mg P P Ge Ge P P Ge Ge P P Mg Mg P P Mg Mg P P Ge Ge P P Ge Ge P P Mg Mg P P Mg Mg P P Ge Ge P P Ge Ge P P Mg Mg P P Mg Mg P P Ge Ge P P Ge Ge P P Mg Mg P P Mg Mg P P Ge Ge P P Ge Ge P P Mg Mg P P Mg Mg P P Ge Ge P P Ge Ge P P Mg Mg P P Mg Mg P P Ge Ge P P Ge Ge P P Mg Mg P P Mg Mg P P Ge Ge P P Ge Ge P P Mg Mg P", "substrate_atoms": 108, "positions_from_the_learned_potential_A": [[-8.02, -0.43, 7.49], [-6.01, 4.08, 6.81], [-6.01, 2.85, 8.93], [-8.02, 1.43, 9.04], [-8.01, -0.01, 11.05], [-6.01, 4.22, 11.01], [-6.01, 2.83, 13.03], [-8.01, 1.42, 13.03], [-8.01, -0.0, 15.03], [-6.01, 4.25, 15.03], [-6.01, 2.83, 17.04], [-8.01, 1.42, 17.04], [-7.99, 0.03, 19.11], [-6.03, 4.2, 19.08], [-6.0, 2.78, 21.12], [-7.97, 1.3, 21.27], [-8.05, -0.36, 23.33], [-6.06, 4.19, 23.1], [-8.02, 5.24, 7.49], [-6.01, -1.59, 6.81], [-6.01, -2.82, 8.93], [-8.02, 7.09, 9.04], [-8.01, 5.65, 11.05], [-6.01, -1.44, 11.01], [-6.01, 8.5, 13.03], [-8.01, 7.08, 13.03], [-8.01, 5.67, 15.03], [-6.01, -1.42, 15.03], [-6.01, 8.5, 17.04], [-8.01, 7.08, 17.04], [-8.0, 5.69, 19.06], [-5.99, -1.4, 19.04], [-5.96, 8.49, 21.01], [-8.04, 7.2, 21.03], [-8.09, 5.66, 22.91], [-5.96, -1.68, 23.13], [-4.01, -0.43, 7.49], [-2.01, 4.08, 6.81], [-2.0, 2.85, 8.93], [-4.01, 1.43, 9.04], [-4.01, -0.01, 11.05], [-2.0, 4.22, 11.01], [-2.0, 2.83, 13.03], [-4.01, 1.42, 13.03], [-4.01, 0.0, 15.03], [-2.0, 4.25, 15.03], [-2.0, 2.83, 17.04], [-4.01, 1.42, 17.04], [-4.03, 0.07, 19.1], [-2.05, 4.24, 19.03], [-2.06, 2.91, 21.09], [-3.96, 1.33, 21.28], [-3.96, -0.27, 23.3], [-1.84, 4.24, 23.1], [-4.01, 5.24, 7.49], [-2.01, 9.75, 6.81], [-2.0, 8.52, 8.93], [-4.01, 7.09, 9.04], [-4.01, 5.65, 11.05], [-2.0, 9.89, 11.01], [-2.0, 8.5, 13.03], [-4.01, 7.08, 13.03], [-4.01, 5.67, 15.03], [-2.0, 9.92, 15.03], [-2.0, 8.5, 17.04], [-4.01, 7.08, 17.04], [-4.04, 5.66, 19.07], [-2.04, 9.99, 18.98], [-2.09, 8.42, 20.82], [-4.02, 6.97, 21.17], [-3.92, 5.39, 23.23], [-1.91, 9.71, 22.89], [-0.0, 10.91, 7.49], [-10.02, -1.59, 6.81], [-10.02, -2.82, 8.93], [-0.0, 1.43, 9.04], [-12.02, 5.65, 11.05], [-10.02, -1.44, 11.01], [-10.02, -2.83, 13.03], [0.0, 1.42, 13.03], [0.0, 0.0, 15.03], [-10.02, -1.42, 15.03], [-10.02, -2.83, 17.04], [-12.02, -4.25, 17.04], [-11.99, 5.65, 18.99], [-9.99, -1.39, 19.0], [-10.04, -2.66, 21.07], [-0.03, 1.58, 20.88], [-11.98, 5.37, 22.26], [-10.3, -1.14, 22.98], [-0.0, 5.24, 7.49], [-10.02, 4.08, 6.81], [-10.02, 2.85, 8.93], [-0.0, 7.09, 9.04], [-12.02, -0.01, 11.05], [-10.02, 4.22, 11.01], [-10.02, 2.83, 13.03], [0.0, 7.08, 13.03], [0.0, 5.67, 15.03], [-10.02, 4.25, 15.03], [-10.02, 2.83, 17.04], [-12.02, 1.42, 17.04], [-0.01, 5.6, 18.95], [-9.97, 4.24, 19.03], [-9.95, 2.76, 20.99], [-0.02, 7.21, 20.74], [-0.25, 6.06, 22.8], [-10.04, 4.25, 22.89], [-1.75, 9.44, 44.39], [-4.27, -1.75, 43.66], [-3.9, 3.97, 43.26], [-6.75, -2.94, 43.43], [-6.28, 3.06, 43.36], [-8.42, -1.16, 43.05], [-1.71, 7.64, 42.74], [-3.74, 6.35, 42.31], [-10.17, -2.53, 42.19], [-5.71, 7.4, 41.46], [-11.98, -1.22, 41.53], [-7.76, 0.16, 41.1], [-7.4, 6.01, 40.84], [-9.41, -3.9, 40.21], [-3.51, 4.61, 40.21], [-5.24, 8.68, 39.58], [-5.36, 2.9, 39.63], [-7.16, -1.12, 38.93], [-7.16, 4.55, 38.93], [-9.08, -2.54, 38.13], [-3.07, 5.96, 38.13], [-10.85, -1.12, 37.66], [-4.84, 7.38, 37.66], [-6.68, 6.13, 37.02], [-6.68, 0.46, 37.02], [-8.52, -3.95, 36.38], [-2.51, 4.55, 36.38], [-4.28, 3.13, 35.9], [-4.28, 8.79, 35.9], [-6.2, -1.12, 35.11], [-6.2, 4.55, 35.11], [-8.05, -2.71, 34.48], [-2.04, 5.79, 34.48], [-9.9, -1.12, 33.84], [-3.89, 7.39, 33.84], [-5.81, 0.29, 33.05], [-5.81, 5.96, 33.05], [-1.56, 4.55, 32.57], [-7.57, 7.38, 32.57], [-3.4, 8.96, 31.93], [-3.4, 3.29, 31.93], [-5.25, -1.12, 31.29], [-5.25, 4.55, 31.29], [-1.0, 5.96, 30.82], [-7.01, -2.54, 30.82], [-8.99, -1.2, 30.06], [-2.88, 7.46, 29.96], [-4.71, 0.18, 29.36], [-4.71, 5.85, 29.38], [-0.68, 4.59, 28.7], [-6.58, 7.44, 28.75], [-8.6, 0.1, 27.97], [-8.59, 5.93, 28.43], [-4.27, 4.61, 27.45], [-4.29, -0.95, 27.34], [-6.2, -2.14, 26.93], [-6.22, 3.48, 27.02], [-8.03, -1.01, 26.0], [-1.98, 7.29, 26.13], [-3.92, 6.13, 25.58], [-9.47, -3.07, 25.76], [-11.85, -1.96, 24.91], [-5.8, 7.78, 24.99], [-8.09, 6.62, 25.06], [-7.76, 6.6, 44.39], [-10.29, -4.58, 43.66], [-9.91, 1.13, 43.26], [-0.74, -0.1, 43.43], [-0.27, 5.89, 43.36], [-2.41, 1.68, 43.05], [-7.72, 4.81, 42.74], [-9.76, 3.52, 42.31], [-4.16, 0.3, 42.19], [-11.72, 4.57, 41.46], [-5.97, 1.62, 41.53], [-1.75, 2.99, 41.1], [-1.39, 8.85, 40.84], [-3.4, -1.06, 40.21], [-9.52, 1.78, 40.21], [-11.25, 5.85, 39.58], [-11.37, 0.06, 39.63], [-1.15, 1.72, 38.93], [-1.15, 7.39, 38.93], [-3.07, 0.29, 38.13], [-9.08, 3.13, 38.13], [-4.84, 1.72, 37.66], [-10.85, 4.55, 37.66], [-0.67, 8.96, 37.02], [-0.67, 3.29, 37.02], [-2.51, -1.12, 36.38], [-8.52, 1.71, 36.38], [-10.29, 0.29, 35.9], [-10.29, 5.96, 35.9], [-0.19, 1.72, 35.11], [-0.19, 7.38, 35.11], [-2.04, 0.13, 34.48], [-8.05, 2.96, 34.48], [-3.89, 1.72, 33.84], [-9.9, 4.55, 33.84], [-11.82, -2.54, 33.05], [-11.82, 3.13, 33.05], [-7.57, 1.72, 32.57], [-1.56, 10.22, 32.57], [-9.41, 6.13, 31.93], [-9.41, 0.46, 31.93], [-11.26, -3.95, 31.29], [-11.26, 1.71, 31.29], [-7.01, 3.13, 30.82], [-1.0, 0.29, 30.82], [-2.88, 1.78, 29.98], [-9.08, 4.35, 30.22], [-10.9, -2.7, 29.38], [-10.89, 2.86, 29.33], [-6.69, 1.65, 28.75], [-0.66, 10.18, 28.76], [-2.54, 3.12, 27.86], [-2.56, 8.84, 27.79], [-10.27, 1.59, 27.48], [-10.32, -4.14, 27.67], [-0.12, 0.31, 26.82], [-0.07, 5.94, 26.62], [-1.7, 1.93, 25.96], [-8.14, 4.71, 26.58], [-9.31, 2.86, 25.79], [-3.77, 0.66, 25.51], [-5.66, 2.39, 24.92], [-11.32, 4.15, 25.2], [-0.87, 8.05, 24.23]], "relaxed_positions_A": [[-8.02, -0.43, 7.49], [-6.01, 4.08, 6.81], [-6.01, 2.85, 8.93], [-8.02, 1.43, 9.04], [-8.01, -0.01, 11.05], [-6.01, 4.22, 11.01], [-6.01, 2.83, 13.03], [-8.01, 1.42, 13.03], [-8.01, 0.0, 15.03], [-6.01, 4.25, 15.03], [-6.01, 2.83, 17.04], [-8.01, 1.42, 17.04], [-7.99, 0.03, 19.12], [-6.02, 4.2, 19.08], [-6.01, 2.78, 21.12], [-7.98, 1.3, 21.28], [-8.05, -0.35, 23.35], [-6.07, 4.19, 23.1], [-8.02, 5.24, 7.49], [-6.01, -1.59, 6.81], [-6.01, -2.82, 8.93], [-8.02, 7.09, 9.04], [-8.01, 5.65, 11.05], [-6.01, -1.44, 11.01], [-6.01, 8.5, 13.03], [-8.01, 7.08, 13.03], [-8.01, 5.67, 15.03], [-6.01, -1.42, 15.03], [-6.01, 8.5, 17.04], [-8.01, 7.08, 17.04], [-8.0, 5.69, 19.06], [-5.99, -1.4, 19.04], [-5.96, 8.49, 21.02], [-8.04, 7.19, 21.03], [-8.1, 5.66, 22.92], [-5.96, -1.66, 23.13], [-4.01, -0.43, 7.49], [-2.01, 4.08, 6.81], [-2.0, 2.85, 8.93], [-4.01, 1.43, 9.04], [-4.01, -0.01, 11.05], [-2.0, 4.22, 11.01], [-2.0, 2.83, 13.03], [-4.01, 1.42, 13.03], [-4.01, 0.0, 15.03], [-2.0, 4.25, 15.03], [-2.0, 2.83, 17.04], [-4.01, 1.42, 17.04], [-4.03, 0.07, 19.11], [-2.05, 4.23, 19.03], [-2.06, 2.9, 21.09], [-3.97, 1.33, 21.28], [-3.96, -0.28, 23.31], [-1.85, 4.23, 23.1], [-4.01, 5.24, 7.49], [-2.01, 9.75, 6.81], [-2.0, 8.52, 8.93], [-4.01, 7.09, 9.04], [-4.01, 5.65, 11.05], [-2.0, 9.89, 11.01], [-2.0, 8.5, 13.03], [-4.01, 7.08, 13.03], [-4.01, 5.67, 15.03], [-2.0, 9.92, 15.03], [-2.0, 8.5, 17.04], [-4.01, 7.08, 17.04], [-4.04, 5.66, 19.08], [-2.04, 9.99, 18.97], [-2.09, 8.43, 20.82], [-4.03, 6.97, 21.19], [-3.93, 5.39, 23.24], [-1.9, 9.72, 22.9], [-0.0, 10.91, 7.49], [-10.02, -1.59, 6.81], [-10.02, -2.82, 8.93], [-0.0, 1.43, 9.04], [-12.02, 5.65, 11.05], [-10.02, -1.44, 11.01], [-10.02, -2.83, 13.03], [0.0, 1.42, 13.03], [0.0, 0.0, 15.03], [-10.02, -1.42, 15.03], [-10.02, -2.83, 17.04], [-12.02, -4.25, 17.04], [-11.99, 5.65, 18.99], [-9.99, -1.39, 19.0], [-10.04, -2.66, 21.08], [-0.02, 1.58, 20.88], [-11.97, 5.38, 22.3], [-10.31, -1.14, 22.99], [-0.0, 5.24, 7.49], [-10.02, 4.08, 6.81], [-10.02, 2.85, 8.93], [-0.0, 7.09, 9.04], [-12.02, -0.01, 11.05], [-10.02, 4.22, 11.01], [-10.02, 2.83, 13.03], [0.0, 7.08, 13.03], [0.0, 5.67, 15.03], [-10.02, 4.25, 15.03], [-10.02, 2.83, 17.04], [-12.02, 1.42, 17.04], [-0.01, 5.6, 18.96], [-9.97, 4.24, 19.02], [-9.96, 2.77, 20.99], [-0.02, 7.21, 20.74], [-0.26, 6.05, 22.81], [-10.04, 4.24, 22.91], [-1.75, 9.43, 44.39], [-4.28, -1.75, 43.67], [-3.9, 3.96, 43.26], [-6.75, -2.94, 43.43], [-6.28, 3.05, 43.36], [-8.42, -1.16, 43.05], [-1.72, 7.64, 42.74], [-3.75, 6.35, 42.31], [-10.17, -2.54, 42.19], [-5.71, 7.39, 41.46], [-11.99, -1.22, 41.53], [-7.77, 0.15, 41.1], [-7.4, 6.01, 40.84], [-9.41, -3.9, 40.22], [-3.52, 4.61, 40.21], [-5.24, 8.68, 39.58], [-5.36, 2.89, 39.63], [-7.17, -1.12, 38.93], [-7.17, 4.55, 38.93], [-9.09, -2.55, 38.14], [-3.08, 5.95, 38.14], [-10.85, -1.12, 37.66], [-4.84, 7.38, 37.66], [-6.68, 6.12, 37.02], [-6.68, 0.45, 37.02], [-8.53, -3.96, 36.38], [-2.52, 4.54, 36.38], [-4.28, 3.12, 35.91], [-4.28, 8.79, 35.91], [-6.2, -1.12, 35.11], [-6.2, 4.54, 35.11], [-8.06, -2.71, 34.48], [-2.04, 5.79, 34.48], [-9.9, -1.12, 33.84], [-3.89, 7.38, 33.84], [-5.81, 0.29, 33.05], [-5.81, 5.95, 33.05], [-1.57, 4.54, 32.57], [-7.58, 7.38, 32.57], [-3.41, 8.95, 31.93], [-3.41, 3.29, 31.93], [-5.25, -1.13, 31.29], [-5.25, 4.54, 31.29], [-1.01, 5.96, 30.82], [-7.02, -2.55, 30.82], [-8.99, -1.21, 30.07], [-2.88, 7.46, 29.96], [-4.72, 0.19, 29.36], [-4.71, 5.86, 29.39], [-0.68, 4.59, 28.71], [-6.58, 7.44, 28.75], [-8.61, 0.09, 27.99], [-8.58, 5.92, 28.44], [-4.28, 4.6, 27.46], [-4.3, -0.95, 27.33], [-6.21, -2.14, 26.94], [-6.22, 3.47, 27.02], [-8.03, -0.99, 26.01], [-1.98, 7.29, 26.13], [-3.92, 6.13, 25.59], [-9.46, -3.08, 25.75], [-11.87, -1.98, 24.91], [-5.78, 7.78, 25.0], [-8.07, 6.63, 25.08], [-7.77, 6.6, 44.39], [-10.29, -4.59, 43.67], [-9.91, 1.13, 43.26], [-0.74, -0.11, 43.43], [-0.27, 5.89, 43.36], [-2.41, 1.67, 43.05], [-7.73, 4.8, 42.74], [-9.76, 3.51, 42.31], [-4.16, 0.3, 42.19], [-11.72, 4.56, 41.46], [-5.97, 1.61, 41.53], [-1.76, 2.98, 41.1], [-1.39, 8.84, 40.84], [-3.4, -1.07, 40.22], [-9.53, 1.77, 40.21], [-11.25, 5.84, 39.58], [-11.37, 0.06, 39.63], [-1.16, 1.71, 38.93], [-1.16, 7.38, 38.93], [-3.08, 0.29, 38.14], [-9.09, 3.12, 38.14], [-4.84, 1.71, 37.66], [-10.85, 4.54, 37.66], [-0.67, 8.95, 37.02], [-0.67, 3.29, 37.02], [-2.52, -1.13, 36.38], [-8.53, 1.71, 36.38], [-10.29, 0.29, 35.91], [-10.29, 5.96, 35.91], [-0.19, 1.71, 35.11], [-0.19, 7.38, 35.11], [-2.04, 0.12, 34.48], [-8.06, 2.96, 34.48], [-3.89, 1.71, 33.84], [-9.9, 4.55, 33.84], [-11.82, -2.55, 33.05], [-11.82, 3.12, 33.05], [-7.58, 1.71, 32.57], [-1.57, 10.21, 32.57], [-9.42, 6.12, 31.93], [-9.42, 0.45, 31.93], [-11.26, -3.96, 31.29], [-11.26, 1.71, 31.29], [-7.02, 3.12, 30.82], [-1.01, 0.29, 30.82], [-2.89, 1.78, 29.99], [-9.09, 4.34, 30.23], [-10.89, -2.7, 29.38], [-10.9, 2.86, 29.34], [-6.7, 1.64, 28.75], [-0.67, 10.19, 28.77], [-2.54, 3.13, 27.88], [-2.57, 8.84, 27.79], [-10.27, 1.59, 27.49], [-10.31, -4.15, 27.68], [-0.1, 0.3, 26.83], [-0.07, 5.94, 26.63], [-1.7, 1.93, 25.99], [-8.13, 4.71, 26.59], [-9.33, 2.87, 25.81], [-3.76, 0.65, 25.51], [-5.63, 2.38, 24.92], [-11.34, 4.14, 25.23], [-0.88, 8.05, 24.23]], "largest_force_eV_per_A": 0.03}, "notes_on_the_results": {"warnings": ["MgGeP₂'s bare levels, and so the dipole, are those of its partly filled plane, and may be far from a real surface's. So may the line-up, where the crystals hardly bond.", "The joined cell has rearranged, moving an atom of P in MgGeP₂ by 1.3 Å, and another search could end elsewhere.", "Alone, the slab of MgGeP₂ has rearranged, moving an atom of P by 1.2 Å, much as in the joined cell. Its bare levels are that slab's, and the work is measured against it."]}, "run_times": ["structure search with the learned potential PET-MAD and D3 (236 atoms): 532 s on 16 vCPUs (AMD EPYC).", "r²SCAN+rVV10 potentials and edges of a bulk crystal in our DFT code, 2 runs (2 to 8 atoms): 4 to 5 s each on 16 vCPUs (AMD EPYC).", "HSE06 band edges of a bulk crystal in our DFT code, 2 runs (2 to 8 atoms): 6 to 10 s each on 16 vCPUs (AMD EPYC).", "r²SCAN+rVV10 relaxation of a slab in our DFT code, 3 runs (108 to 236 atoms): 54 to 433 s each on 16 vCPUs (AMD EPYC, Intel Xeon).", "r²SCAN+rVV10 single point of a slab in our DFT code, 3 runs (108 to 236 atoms): 81 to 289 s each on 16 vCPUs (AMD EPYC, Intel Xeon)."]}